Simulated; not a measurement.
{"formula": "Ba3Y2ReO9", "space_group": "P-3m1", "property": "orbital make-up of the electronic states", "method": {"name": "r²SCAN, with Löwdin's projections of the states", "program": "our DFT code", "known_error": "In our tests on 61 crystals, our DFT code and VASP agreed within 0.05 eV on a centre and 1 point on a share nine times in ten, but another choice of orbitals often changes a share by 10 to 60% of itself, and typically moves a centre by 0.1 eV, or by 0.3 for an early metal's d and 0.7 for a metal's p."}, "notes": ["Our DFT code projects the states on free atoms' orbitals, made orthogonal by Löwdin's method, and our own script averages over energy, so counts and shares are approximate.", "A shell's centre is the mean energy of the middle 80% of its filled states, over all its element's atoms, and its marks are the means around their 10% and 90% points. Its count includes its share of the bonds, so a formally empty shell has one too.", "What a shell has below the lowest energy that is counted, as in the 2s bands of N, O and F, is left out, so its count can be short.", "Energies are from the Fermi level, and states are counted down to −12 eV, or −17 for Ba 5p. A shell may have gaps between its marks, so its centre is a mean and needn't be a level. Weight in a distant band can pull a mark far out, and the centre too.", "Densities of states are of both spins, and are converged to about 5%, except beside narrow peaks and in dips. Those at the Fermi level are averaged over about 0.1 eV, so beside a steep edge they take in its tail.", "The rest of the states lies in shells that aren't named, such as most elements' outer s, or in no orbital, as between the atoms. Most metals' empty p shells aren't projected on, so their neighbours' counts and shares take in part of that weight.", "The empty d shell of Ba is projected on for the shares, and not for the counts.", "The d shells of Ba and Y are wide enough to take in part of the neighbours' states, so their weight in the filled states and at the Fermi level can be too high.", "These states are calculated without spin–orbit coupling, which would split Ba 5p and Re 5d.", "The remaining notes are on the crystal's structure and ground state.", "Without a U, r²SCAN can turn an insulating oxide or halide with moments into a metal.", "The magnetic orders were compared without spin–orbit coupling, which is strong on Re, and can change which is lowest.", "r²SCAN can give a metal moments that are too large, or that the real one lacks, and can choose the wrong order."], "caution": "The crystal's structure or ground state is in some doubt; see the notes after the results.", "structure": {"cell": {"a": 6.036, "c": 7.334}, "sites": [["Ba", "1a", 0, 0, 0], ["Ba", "2d", "1/3", "2/3", 0.3153], ["Y", "2d", "1/3", "2/3", 0.8276], ["Re", "1b", 0, 0, 0.5], ["O", "3e", 0.5, 0, 0], ["O", "6i", 0.1519, 0.8481, 0.6474]], "relaxed_in": "r²SCAN", "starting_structure": "a guess, made by putting other elements into another crystal's structure, and relaxing or resizing it with learned potentials"}, "values": {"filled_shells": {"Ba 5p": {"electrons_per_atom": 5.9, "centre_eV": -13.13, "lower_mark_eV": -13.3, "upper_mark_eV": -12.7}, "Y 4d": {"electrons_per_atom": 1.3, "centre_eV": -3.98, "lower_mark_eV": -6.2, "upper_mark_eV": -2.8}, "Re 5d": {"electrons_per_atom": 4.0, "centre_eV": -6.35, "lower_mark_eV": -7.2, "upper_mark_eV": -1.5}, "O 2p": {"electrons_per_atom": 5.0, "centre_eV": -3.87, "lower_mark_eV": -6.6, "upper_mark_eV": -2.5}}, "states_at_the_fermi_level_per_eV_per_atom": 0.14, "mean_states_per_eV_per_atom_in_ranges_from_the_fermi_level": {"−1.5 to 0 eV": 0.044, "−0.3 to 0 eV": 0.19, "0 to 0.3 eV": 0.27, "0 to 1.5 eV": 0.22}, "shares_at_the_fermi_level_percent": {"Re 5d": 54, "O 2p": 33, "Ba 5d": 6, "Y 4d": 5, "the rest": 3}, "states_at_the_fermi_level_per_eV_per_atom_of_its_element": {"Ba 5d": 0.038, "Y 4d": 0.049, "Re 5d": 1.11, "O 2p": 0.076}}, "ground_state": {"method": "r²SCAN", "program": "our DFT code", "energy_above_hull_meV_per_atom": 6, "magnetic_order": "ferromagnetic", "kind_of_order_is_decided_in_this_method": false}, "notes_on_the_results": {"notes": ["Within 1.5 eV of the Fermi level the density of states, per eV and atom and averaged over about 0.1 eV, is highest (0.48) at +0.45 eV. It stays above half of that from +0.08 to +0.62 eV. Unaveraged, it is under 0.002, as in a gap or a very light band, from about −2.02 to −0.47 eV.", "The remaining notes are on the crystal's structure and ground state.", "The magnetic order is undecided, since the lowest states are too close to rank with confidence.", "The Re ions lie on a symmetry axis and, by a rough count from the net moment, may have their d level partly filled. Uniform strains that split it led to no clearly lower state, but no run started from a Jahn–Teller distortion that alternates from ion to ion. So r²SCAN could have missed a gap that needs such a distortion, or an order of the orbitals or charges.", "Spin–orbit coupling takes the ground state's density of states at the Fermi level from 0.14 to 0.17 per eV per atom."]}, "run_times": {"this_property": ["Our DFT code, r²SCAN single point with density of states, 2 runs (15 atoms, 245 k-points, 1,521-point k-mesh for the density of states, spin-polarised): 86 s to 1.9 min each on 16 vCPUs (Intel Xeon).", "Of these, the runs added for the analysis of the shells (methods run: r²SCAN) used 31 vCPU-minutes.", "Of these, the runs added for the analysis of the Fermi level (methods run: r²SCAN) used 23 vCPU-minutes.", "A calculation may also rest on runs that weren't added for it."]}}